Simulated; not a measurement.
{"material": "R-3c InBO₃(10-11) on P6₃/m Ca₅P₃O₁₂F(10-11)", "family": "junctions of semiconductors and insulators", "design": {"substrate": "Ca5P3O12F", "film": "InBO3", "fit": 1}, "method": "One abrupt interface between two stoichiometric slabs in vacuum, at 0 K, with the film strained to the substrate. Indices are on the axes of each space group's standard setting. Each crystal was relaxed beforehand in r²SCAN+rVV10 in VASP. The learned potential PET-MAD ranked its faces and endings, and with D3 chose the arrangement, and but for magnetic metals and some other magnets set the film's thinning and inner displacements and each slab's far face, which DFT holds as they are. r²SCAN+rVV10 in our DFT code (PAW, 480 eV, dipole correction) relaxed up to 6 Å on each side of the interface, and the same atoms of each slab alone, for up to three pairs of endings. The values are those of the pair with the highest work of separation less the cost of its two cuts, which is the potential's less what the bare slabs gain in DFT. Band edges are those of the unstrained bulk crystals in HSE06, plus any spin–orbit shift from r²SCAN in VASP, lined up by the atoms' potentials in each slab's middle, and followed to the interface along any field there.", "check_against_measurements": {"summary": "The valence offsets were compared with published measurements on 103 pairs, whatever face was measured, and the conduction offsets on 40, many of them derived from measured gaps. They were 0.91 and 0.93 eV off (root mean square). Half of the valence offsets were within 0.38 eV, but 19 missed by over 1 eV, and the worst by 3.9 eV. Sorted afterwards, those with a face that is said to be made neutral by a partly filled plane, or with a warning of a field, did no better than predicting no change, and those with a gap of over 6 eV were about 1.2 eV off. The work and the dipole are unchecked. About a fifth of the library was added after this comparison: most of its magnets, ordered alloys and semimetals, every crystal of over 24 atoms, and those with Pr, Nd or a noble gas.", "properties": {"valence offset": {"bar": "missed, with a mean error in a change of 0.92 eV, against a bar of 0.35 and 1.76 for predicting no change", "least_change_taken_as_resolved": "0.95 eV"}, "conduction offset": {"bar": "missed, with a mean error in a change of 0.70 eV, against a bar of 0.35 and 1.42 for predicting no change", "least_change_taken_as_resolved": "0.95 eV"}}}, "known_limit": "Our DFT code often warns that a k-mesh, which is shifted off Γ, lacks the crystal's symmetry. For 107 bulk crystals with that warning, the HSE06 gaps were within 0.1 eV of VASP's. Its effect on the slabs is untested.", "warnings": ["Only those faces of Ca₅P₃O₁₂F that have small cells were tried, so it may have one of lower energy.", "Nothing tests how far the two crystals would react in time, or whether this interface could be grown. Other faces, endings or oxygen contents can give very different values."], "caution": "Some of these results are doubtful; see the notes after them.", "substrate": {"formula": "Ca5P3O12F", "space_group": "P6_3/m", "lattice_lengths_A": [9.32, 9.32, 6.859], "face": "(10-11)", "cells_in_the_ending": 1, "outer_planes_before_relaxing": "O, Ca at 0.4 Å, O₂ at 0.9 Å, CaPO at 1.3 Å (the cut goes through a plane of Ca₂, and leaves it partly filled, with Ca)", "on_the_relaxed_bare_face": "each element's outermost atom lies at a depth of 0.0 Å for O, 0.8 Å for Ca, 1.2 Å for F and 1.2 Å for P", "hse06_gap_eV": 7.54, "r2scan_rvv10_gap_without_spin_orbit_coupling_eV": 6.38, "spin_orbit_coupling_included": false, "bare_ionisation_energy_eV": 7.38, "bare_electron_affinity_eV": -0.16}, "film": {"formula": "InBO3", "space_group": "R-3c", "lattice_lengths_A": [4.84, 4.84, 15.442], "face": "(10-11)", "cells_in_the_ending": 2, "outer_planes_before_relaxing": "InO₂, B₂O₂ at 1.2 Å, In₂O₄ at 2.2 Å", "on_the_relaxed_bare_face": "each element's outermost atom lies at a depth of 0.0 Å for O, 0.4 Å for In and 1.0 Å for B", "note": "The lattice lengths are the unstrained crystal's, and the bare levels the strained film's.", "hse06_gap_eV": 4.76, "r2scan_rvv10_gap_without_spin_orbit_coupling_eV": 3.6, "spin_orbit_coupling_included": true, "bare_ionisation_energy_eV": 7.95, "bare_electron_affinity_eV": 3.19}, "fit": "4 cells of InBO₃(10-11) on 1 of Ca₅P₃O₁₂F(10-11), with [1-210] along [1-210], in 98.7 Å² and 348 atoms; the film is strained by −0.7% and −3.7% in the plane and +2.0% along its normal", "values": {"valence_offset_eV": 0.06, "conduction_offset_eV": -2.73, "work_of_separation_J_per_m2": 1.07, "shortest_distance_across_A": 2.12, "interface_dipole_eV": 0.62, "alignment": "between types I and II, as the two valence edges are nearly level"}, "standard_errors": {}, "definitions": {"valence_offset_eV": "The film's valence edge less the substrate's.", "conduction_offset_eV": "The film's conduction edge less the substrate's.", "work_of_separation_J_per_m2": "The energy to part the interface into two relaxed slabs, with the film still strained.", "shortest_distance_across_A": "The shortest distance between an atom of the substrate and one of the film.", "interface_dipole_eV": "How far joining raises the film's levels against the substrate's, from where a common vacuum level puts them."}, "search": ["the learned potential PET-MAD, with D3's dispersion, relaxed 32 placings, and has a work of separation of 1.10 J/m² for this one", "Ca₅P₃O₁₂F ends, before relaxing and in one cell of its face, in O, Ca at 0.4 Å, O₂ at 0.9 Å, CaPO at 1.3 Å (the cut goes through a plane of Ca₂, and leaves it partly filled, with Ca)", "InBO₃(10-11) is made neutral by a partly filled outer plane, and ends, before relaxing and in 2 cells of its face, in InO₂, B₂O₂ at 1.2 Å, In₂O₄ at 2.2 Å"], "other_endings": [], "bonding": "shortest distance across 2.12 Å (In–O, the film's atom first); contacts within 1.17 times their covalent radii and 0.7 Å of both atoms' shortest: In–O 3.0 per nm² at 2.12–2.27 Å, In–F 1.0 per nm² at 2.16 Å, O–Ca 6.1 per nm² at 2.33–2.78 Å, B–Ca 2.0 per nm² at 2.89–3.02 Å", "structure": {"cell_A": [[9.32, 0.0, 0.0], [4.66, 10.592, 0.0], [0.0, 0.0, 53.76]], "symbols": "O Ca O O P O Ca Ca F O O P O O O Ca O O P O Ca Ca O P O O Ca O O O P O O F Ca Ca O P O O O Ca Ca O O O P O Ca Ca F O O P O O O Ca O O P O Ca Ca O P O O Ca O O O P O O F Ca Ca O P O O O Ca Ca O O O P O Ca Ca F O O P O O O Ca O O P O Ca Ca O P O O Ca O O O P O O F Ca Ca O P O O O Ca Ca O O O P O Ca Ca F O O P O O O Ca O O P O Ca Ca O P O O Ca O O O P O O F Ca Ca O P O O Ca O O O In B O B O O O In In O O B O B O O O In In O O B O B O O O In In O O B O B O O O In In O O B O B O O O In In O O B O B O O O In In O O B O B O O O In In O O B O B O O O In In O O B O B O In O O O O In B O B O O O In In O O B O B O O O In In O O B O B O O O In In O O B O B O O O In In O O B O B O O O In In O O B O B O O O In In O O B O B O O O In In O O B O B O O O In In O O B O B O In O O", "substrate_atoms": 168, "positions_from_the_learned_potential_A": [[0.75, 0.37, 6.58], [13.19, 9.45, 7.35], [7.76, 10.39, 7.52], [9.15, 5.1, 7.66], [1.67, 0.18, 7.79], [7.36, 7.01, 7.71], [9.13, 2.87, 7.95], [11.49, 6.14, 8.42], [4.15, 7.11, 7.75], [5.38, 1.01, 8.49], [5.62, 9.68, 8.7], [8.39, 6.19, 8.45], [7.94, 0.85, 8.41], [6.86, 3.05, 8.66], [11.66, 8.7, 8.79], [9.26, 9.43, 8.87], [1.6, 1.49, 8.65], [9.55, 7.12, 8.96], [6.69, 1.57, 9.01], [2.02, 4.14, 9.52], [5.87, 7.46, 9.47], [3.62, 2.23, 9.63], [7.71, 5.69, 9.76], [11.91, 8.41, 10.29], [9.18, 3.08, 10.3], [7.64, 8.57, 10.5], [9.35, 0.66, 10.48], [6.77, 1.43, 10.55], [12.08, 6.88, 10.47], [10.63, 8.87, 11.0], [10.52, 3.68, 10.75], [3.86, 0.29, 10.8], [13.17, 9.11, 10.83], [4.71, 3.88, 10.83], [7.02, 3.85, 10.93], [9.24, 6.99, 11.36], [2.02, 2.56, 11.42], [7.71, 9.75, 11.48], [10.3, 4.85, 11.72], [5.47, 6.74, 11.75], [6.33, 10.27, 11.89], [3.49, 5.33, 12.17], [5.87, 0.15, 12.32], [7.65, 5.85, 12.64], [8.53, 9.31, 12.7], [8.44, 0.65, 12.72], [6.24, 6.3, 13.01], [7.44, 2.95, 13.05], [4.66, 9.06, 13.11], [2.38, 1.58, 13.51], [4.66, 1.62, 13.54], [10.1, 7.02, 13.63], [5.45, 5.14, 13.66], [8.23, 1.81, 13.7], [3.32, 7.12, 13.71], [11.31, 9.22, 13.88], [2.67, 4.0, 13.94], [9.32, 4.79, 13.98], [6.27, 7.47, 14.01], [9.59, 2.37, 14.18], [11.32, 7.73, 14.23], [6.54, 10.27, 14.77], [5.75, 3.15, 14.84], [8.23, 8.47, 14.86], [7.44, 1.35, 14.94], [2.66, 3.89, 15.47], [4.39, 9.24, 15.52], [7.71, 4.15, 15.69], [4.66, 6.83, 15.73], [11.31, 7.62, 15.76], [2.67, 2.39, 15.82], [10.66, 4.5, 15.99], [5.75, 9.81, 16.0], [8.53, 6.47, 16.04], [3.88, 4.6, 16.08], [9.32, 9.99, 16.16], [11.6, 10.04, 16.2], [9.32, 2.56, 16.6], [6.54, 8.67, 16.65], [7.74, 5.32, 16.69], [0.88, 0.38, 16.98], [5.45, 2.3, 17.0], [6.33, 5.77, 17.07], [3.47, 0.89, 17.42], [10.51, 6.29, 17.51], [7.65, 1.41, 17.86], [8.53, 4.87, 17.93], [3.78, 6.8, 17.94], [6.24, 1.85, 18.24], [12.1, 9.1, 18.28], [4.66, 4.62, 18.33], [7.04, 7.73, 18.73], [9.32, 7.77, 18.77], [10.1, 2.57, 18.85], [5.45, 0.7, 18.89], [3.57, 7.96, 18.93], [3.32, 2.68, 18.94], [11.31, 4.78, 19.11], [7.33, 10.15, 19.16], [9.32, 0.35, 19.2], [6.27, 3.03, 19.24], [4.93, 8.52, 19.41], [2.0, 3.29, 19.46], [6.54, 5.83, 19.99], [10.41, 9.3, 20.07], [8.23, 4.02, 20.08], [12.1, 7.5, 20.16], [7.32, 10.04, 20.7], [4.39, 4.8, 20.75], [12.37, 10.3, 20.92], [4.66, 2.39, 20.95], [1.99, 3.18, 20.99], [7.33, 8.54, 21.05], [1.34, 0.06, 21.21], [5.75, 5.37, 21.23], [8.53, 2.03, 21.27], [3.88, 0.16, 21.3], [9.32, 5.55, 21.38], [11.6, 5.6, 21.42], [4.66, 8.71, 21.82], [6.54, 4.22, 21.88], [7.74, 0.88, 21.92], [5.54, 6.53, 22.21], [10.14, 8.55, 22.28], [6.31, 1.32, 22.24], [8.13, 7.03, 22.65], [1.19, 1.86, 22.77], [12.34, 7.5, 23.03], [8.5, 0.45, 23.19], [3.73, 2.33, 23.13], [10.96, 8.0, 23.47], [2.74, 4.65, 23.45], [4.68, 0.11, 23.56], [7.0, 3.28, 23.92], [9.3, 3.43, 23.93], [5.39, 8.73, 24.12], [10.13, 6.84, 24.07], [3.51, 3.5, 24.11], [7.93, 8.72, 24.24], [2.04, 0.28, 24.33], [7.18, 5.81, 24.36], [4.71, 6.47, 24.44], [11.07, 9.1, 24.54], [4.85, 4.06, 24.61], [6.64, 9.38, 24.73], [6.11, 1.45, 24.97], [10.44, 4.9, 25.29], [12.96, 10.11, 25.47], [2.62, 3.02, 25.28], [7.35, 5.55, 25.87], [9.2, 10.5, 26.04], [3.18, 5.74, 26.07], [9.39, 8.24, 26.15], [6.55, 9.34, 26.27], [7.23, 4.04, 26.09], [6.15, 6.24, 26.58], [5.6, 0.99, 26.32], [3.89, 8.06, 26.66], [8.67, 6.08, 26.41], [9.37, 1.39, 26.53], [2.34, 1.12, 26.51], [4.94, 4.33, 27.02], [6.82, 0.54, 27.15], [3.04, 6.86, 27.16], [4.73, 2.07, 27.04], [10.91, 7.2, 27.34], [5.72, 7.87, 28.19], [3.77, 6.25, 28.39], [9.05, 3.47, 47.18], [11.78, 6.15, 46.75], [10.84, 4.35, 46.76], [8.52, 2.77, 46.14], [7.14, 2.58, 46.2], [6.26, 7.09, 46.09], [5.01, 7.28, 46.47], [10.04, 4.97, 44.92], [12.5, 10.48, 45.16], [1.55, 1.06, 44.92], [8.52, 6.45, 44.98], [9.19, 2.35, 45.0], [11.48, 7.63, 44.93], [10.83, 4.71, 43.85], [7.52, 4.7, 44.01], [13.13, 10.09, 44.04], [5.19, 10.03, 44.04], [6.85, 1.89, 43.05], [9.2, 7.15, 43.06], [8.53, 3.14, 42.95], [6.19, 8.47, 43.0], [10.22, 4.35, 42.69], [12.51, 9.75, 42.84], [1.53, 1.55, 41.89], [9.49, 1.52, 41.94], [8.52, 6.85, 41.9], [7.15, 6.83, 41.94], [7.86, 3.93, 41.02], [5.53, 9.22, 41.02], [13.18, 10.52, 40.88], [10.85, 5.23, 40.88], [6.85, 1.24, 40.74], [9.18, 6.53, 40.74], [8.51, 3.63, 39.85], [9.88, 3.63, 39.85], [6.18, 8.93, 39.85], [12.21, 8.93, 39.85], [9.18, 0.73, 38.96], [6.85, 6.03, 38.96], [1.53, 2.04, 38.82], [3.86, 7.33, 38.82], [7.86, 3.34, 38.68], [5.53, 8.64, 38.68], [8.52, 0.44, 37.79], [7.16, 0.44, 37.79], [10.85, 5.74, 37.79], [9.49, 5.73, 37.79], [10.19, 2.84, 36.89], [12.52, 8.13, 36.89], [6.19, 9.43, 36.76], [8.52, 4.14, 36.76], [9.18, 0.15, 36.62], [6.85, 5.44, 36.62], [1.52, 2.54, 35.72], [7.55, 2.54, 35.72], [3.85, 7.84, 35.72], [5.22, 7.84, 35.72], [11.51, 10.24, 34.83], [9.18, 4.94, 34.83], [8.52, 0.94, 34.69], [10.85, 6.24, 34.69], [10.19, 2.25, 34.55], [12.52, 7.54, 34.55], [6.19, 9.93, 33.68], [4.83, 9.95, 33.64], [8.52, 4.61, 33.68], [7.16, 4.65, 33.67], [7.8, 1.75, 32.79], [10.17, 7.0, 32.76], [3.91, 8.29, 32.65], [1.56, 3.04, 32.62], [11.55, 9.6, 32.53], [9.18, 4.25, 32.53], [8.43, 1.48, 31.61], [9.81, 1.49, 31.56], [10.82, 6.68, 31.59], [7.6, 6.65, 31.5], [4.52, 9.06, 30.71], [6.89, 3.93, 30.75], [6.11, 10.38, 30.66], [8.69, 5.0, 30.6], [7.72, 1.18, 30.48], [10.27, 6.23, 30.44], [13.2, 9.57, 29.58], [11.96, 9.26, 29.27], [1.56, 3.24, 29.41], [9.51, 3.39, 29.28], [8.34, 1.69, 28.42], [4.73, 10.41, 28.82], [6.8, 3.05, 28.51], [4.39, 3.47, 47.18], [7.12, 6.15, 46.75], [6.18, 4.35, 46.76], [3.86, 2.77, 46.14], [2.48, 2.58, 46.2], [10.92, 7.09, 46.09], [9.67, 7.28, 46.47], [5.38, 4.97, 44.92], [7.84, 10.48, 45.16], [6.21, 1.06, 44.92], [3.86, 6.45, 44.98], [4.53, 2.35, 45.0], [6.82, 7.63, 44.93], [6.17, 4.71, 43.85], [2.86, 4.7, 44.01], [8.47, 10.09, 44.04], [9.85, 10.03, 44.04], [2.19, 1.89, 43.05], [4.54, 7.15, 43.06], [3.87, 3.14, 42.95], [10.85, 8.47, 43.0], [5.56, 4.35, 42.69], [7.85, 9.75, 42.84], [6.19, 1.55, 41.89], [4.83, 1.52, 41.94], [3.86, 6.85, 41.9], [11.81, 6.83, 41.94], [3.2, 3.93, 41.02], [10.19, 9.22, 41.02], [8.52, 10.52, 40.88], [6.19, 5.23, 40.88], [2.19, 1.24, 40.74], [4.52, 6.53, 40.74], [3.85, 3.63, 39.85], [5.22, 3.63, 39.85], [10.84, 8.93, 39.85], [7.55, 8.93, 39.85], [4.52, 0.73, 38.96], [11.51, 6.03, 38.96], [6.19, 2.04, 38.82], [8.52, 7.33, 38.82], [3.2, 3.34, 38.68], [10.19, 8.64, 38.68], [3.86, 0.44, 37.79], [2.5, 0.44, 37.79], [6.19, 5.74, 37.79], [4.83, 5.73, 37.79], [5.53, 2.84, 36.89], [7.86, 8.13, 36.89], [10.85, 9.43, 36.76], [3.86, 4.14, 36.76], [4.52, 0.15, 36.62], [11.51, 5.44, 36.62], [6.18, 2.54, 35.72], [2.89, 2.54, 35.72], [8.51, 7.84, 35.72], [9.88, 7.84, 35.72], [6.85, 10.24, 34.83], [4.52, 4.94, 34.83], [3.86, 0.94, 34.69], [6.19, 6.24, 34.69], [5.53, 2.25, 34.55], [7.86, 7.54, 34.55], [10.85, 9.93, 33.67], [9.49, 9.96, 33.6], [3.86, 4.66, 33.64], [2.49, 4.65, 33.64], [3.26, 1.84, 32.89], [5.61, 7.02, 32.7], [8.49, 8.25, 32.63], [6.15, 3.09, 32.66], [6.87, 9.63, 32.52], [4.5, 4.39, 32.46], [3.83, 1.45, 31.72], [5.17, 1.55, 31.43], [6.23, 6.69, 31.49], [12.19, 6.78, 31.61], [9.14, 9.05, 30.78], [2.22, 3.76, 30.52], [10.84, 10.28, 30.65], [3.78, 5.34, 30.45], [3.04, 1.1, 30.68], [5.57, 6.45, 30.33], [8.55, 9.51, 29.63], [7.28, 9.2, 29.27], [6.26, 3.59, 29.59], [4.86, 3.78, 29.46], [4.13, 1.85, 29.07], [9.34, 10.43, 28.93], [2.23, 2.52, 28.43]], "relaxed_positions_A": [[0.75, 0.37, 6.58], [13.19, 9.45, 7.35], [7.76, 10.39, 7.52], [9.15, 5.1, 7.66], [1.67, 0.18, 7.79], [7.36, 7.01, 7.71], [9.13, 2.87, 7.95], [11.49, 6.14, 8.42], [4.15, 7.11, 7.75], [5.38, 1.01, 8.49], [5.62, 9.68, 8.7], [8.39, 6.19, 8.45], [7.94, 0.85, 8.41], [6.86, 3.05, 8.66], [11.66, 8.7, 8.79], [9.26, 9.43, 8.87], [1.6, 1.49, 8.65], [9.55, 7.12, 8.96], [6.69, 1.57, 9.01], [2.02, 4.14, 9.52], [5.87, 7.46, 9.47], [3.62, 2.23, 9.63], [7.71, 5.69, 9.76], [11.91, 8.41, 10.29], [9.18, 3.08, 10.3], [7.64, 8.57, 10.5], [9.35, 0.66, 10.48], [6.77, 1.43, 10.55], [12.08, 6.88, 10.47], [10.63, 8.87, 11.0], [10.52, 3.68, 10.75], [3.86, 0.29, 10.8], [13.17, 9.11, 10.83], [4.71, 3.88, 10.83], [7.02, 3.85, 10.93], [9.24, 6.99, 11.36], [2.02, 2.56, 11.42], [7.71, 9.75, 11.48], [10.3, 4.85, 11.72], [5.47, 6.74, 11.75], [6.33, 10.27, 11.89], [3.49, 5.33, 12.17], [5.87, 0.15, 12.32], [7.65, 5.85, 12.64], [8.53, 9.31, 12.7], [8.44, 0.65, 12.72], [6.24, 6.3, 13.01], [7.44, 2.95, 13.05], [4.66, 9.06, 13.11], [2.38, 1.58, 13.51], [4.66, 1.62, 13.54], [10.1, 7.02, 13.63], [5.45, 5.14, 13.66], [8.23, 1.81, 13.7], [3.32, 7.12, 13.71], [11.31, 9.22, 13.88], [2.67, 4.0, 13.94], [9.32, 4.79, 13.98], [6.27, 7.47, 14.01], [9.59, 2.37, 14.18], [11.32, 7.73, 14.23], [6.54, 10.27, 14.77], [5.75, 3.15, 14.84], [8.23, 8.47, 14.86], [7.44, 1.35, 14.94], [2.66, 3.89, 15.47], [4.39, 9.24, 15.52], [7.71, 4.15, 15.69], [4.66, 6.83, 15.73], [11.31, 7.62, 15.76], [2.67, 2.39, 15.82], [10.66, 4.5, 15.99], [5.75, 9.81, 16.0], [8.53, 6.47, 16.04], [3.88, 4.6, 16.08], [9.32, 9.99, 16.16], [11.6, 10.04, 16.2], [9.32, 2.56, 16.6], [6.54, 8.67, 16.65], [7.74, 5.32, 16.69], [0.88, 0.38, 16.98], [5.45, 2.3, 17.0], [6.33, 5.77, 17.07], [3.47, 0.89, 17.42], [10.51, 6.29, 17.51], [7.65, 1.41, 17.86], [8.53, 4.87, 17.93], [3.78, 6.8, 17.94], [6.24, 1.85, 18.24], [12.1, 9.1, 18.28], [4.66, 4.62, 18.33], [7.04, 7.73, 18.73], [9.32, 7.77, 18.77], [10.1, 2.57, 18.85], [5.45, 0.7, 18.89], [3.57, 7.96, 18.93], [3.32, 2.68, 18.94], [11.31, 4.78, 19.11], [7.33, 10.15, 19.16], [9.32, 0.35, 19.2], [6.27, 3.03, 19.24], [4.93, 8.52, 19.41], [2.0, 3.29, 19.46], [6.54, 5.83, 19.99], [10.41, 9.3, 20.07], [8.23, 4.02, 20.08], [12.1, 7.5, 20.16], [7.32, 10.04, 20.7], [4.39, 4.8, 20.75], [12.37, 10.3, 20.92], [4.66, 2.39, 20.95], [1.99, 3.18, 20.99], [7.33, 8.54, 21.05], [1.34, 0.06, 21.21], [5.75, 5.37, 21.23], [8.53, 2.03, 21.27], [3.88, 0.16, 21.3], [9.32, 5.55, 21.38], [11.6, 5.6, 21.42], [4.66, 8.71, 21.82], [6.54, 4.22, 21.88], [7.74, 0.88, 21.92], [5.54, 6.53, 22.21], [10.13, 8.55, 22.29], [6.31, 1.32, 22.25], [8.12, 7.03, 22.63], [1.19, 1.86, 22.75], [12.33, 7.51, 23.04], [8.5, 0.45, 23.19], [3.73, 2.33, 23.15], [10.95, 8.0, 23.48], [2.75, 4.66, 23.46], [4.68, 0.11, 23.55], [7.0, 3.27, 23.92], [9.29, 3.42, 23.93], [5.38, 8.73, 24.13], [10.12, 6.85, 24.08], [3.52, 3.5, 24.12], [7.93, 8.72, 24.24], [2.05, 0.28, 24.33], [7.18, 5.79, 24.35], [4.71, 6.47, 24.43], [11.05, 9.11, 24.55], [4.86, 4.06, 24.63], [6.64, 9.38, 24.74], [6.12, 1.43, 24.99], [10.45, 4.9, 25.26], [12.94, 10.13, 25.43], [2.63, 3.03, 25.29], [7.35, 5.54, 25.86], [9.2, 10.49, 26.07], [3.18, 5.76, 26.09], [9.39, 8.23, 26.13], [6.56, 9.34, 26.28], [7.22, 4.04, 26.1], [6.16, 6.25, 26.58], [5.61, 0.98, 26.35], [3.88, 8.08, 26.68], [8.68, 6.07, 26.39], [9.38, 1.39, 26.56], [2.35, 1.13, 26.5], [4.95, 4.33, 27.01], [6.82, 0.55, 27.18], [3.03, 6.88, 27.17], [4.73, 2.07, 27.06], [10.91, 7.2, 27.37], [5.73, 7.92, 28.13], [3.78, 6.27, 28.4], [9.06, 3.47, 47.2], [11.78, 6.15, 46.77], [10.84, 4.35, 46.78], [8.52, 2.78, 46.16], [7.15, 2.58, 46.22], [6.27, 7.1, 46.11], [5.01, 7.29, 46.5], [10.05, 4.98, 44.94], [12.5, 10.49, 45.18], [1.55, 1.07, 44.94], [8.53, 6.45, 45.0], [9.2, 2.35, 45.03], [11.48, 7.64, 44.95], [10.84, 4.72, 43.87], [7.53, 4.71, 44.03], [13.13, 10.1, 44.06], [5.19, 10.04, 44.07], [6.86, 1.89, 43.07], [9.21, 7.15, 43.08], [8.54, 3.15, 42.97], [6.2, 8.48, 43.02], [10.23, 4.36, 42.71], [12.52, 9.75, 42.86], [1.54, 1.56, 41.92], [9.49, 1.53, 41.96], [8.53, 6.85, 41.92], [7.16, 6.84, 41.96], [7.86, 3.93, 41.04], [5.53, 9.23, 41.04], [13.18, 10.53, 40.9], [10.85, 5.23, 40.9], [6.86, 1.24, 40.76], [9.19, 6.54, 40.76], [8.52, 3.64, 39.87], [9.88, 3.64, 39.87], [6.19, 8.94, 39.87], [12.21, 8.93, 39.87], [9.18, 0.74, 38.98], [6.85, 6.04, 38.98], [1.53, 2.04, 38.84], [3.86, 7.34, 38.84], [7.86, 3.35, 38.7], [5.53, 8.64, 38.7], [8.53, 0.45, 37.81], [7.17, 0.44, 37.81], [10.86, 5.74, 37.81], [9.5, 5.74, 37.81], [10.19, 2.84, 36.92], [12.52, 8.14, 36.92], [6.19, 9.44, 36.78], [8.52, 4.14, 36.78], [9.19, 0.15, 36.64], [6.86, 5.45, 36.64], [1.53, 2.55, 35.75], [7.55, 2.55, 35.74], [3.86, 7.85, 35.75], [5.22, 7.84, 35.74], [11.51, 10.24, 34.85], [9.18, 4.95, 34.85], [8.52, 0.95, 34.72], [10.85, 6.25, 34.72], [10.19, 2.26, 34.58], [12.52, 7.55, 34.58], [6.2, 9.94, 33.7], [4.83, 9.95, 33.67], [8.52, 4.61, 33.71], [7.16, 4.64, 33.7], [7.8, 1.76, 32.82], [10.17, 7.0, 32.8], [3.92, 8.29, 32.66], [1.57, 3.05, 32.62], [11.55, 9.6, 32.55], [9.18, 4.25, 32.56], [8.44, 1.48, 31.64], [9.81, 1.49, 31.59], [10.82, 6.68, 31.62], [7.61, 6.65, 31.53], [4.53, 9.07, 30.76], [6.9, 3.93, 30.78], [6.12, 10.39, 30.66], [8.69, 5.0, 30.63], [7.72, 1.19, 30.51], [10.28, 6.23, 30.47], [13.2, 9.56, 29.62], [11.96, 9.24, 29.32], [1.55, 3.23, 29.44], [9.5, 3.39, 29.32], [8.34, 1.69, 28.43], [4.73, 10.41, 28.86], [6.8, 3.06, 28.53], [4.4, 3.47, 47.2], [7.12, 6.15, 46.77], [6.18, 4.35, 46.78], [3.86, 2.78, 46.16], [2.49, 2.58, 46.22], [10.93, 7.1, 46.11], [9.67, 7.29, 46.5], [5.39, 4.98, 44.94], [7.84, 10.49, 45.18], [6.21, 1.07, 44.94], [3.87, 6.45, 45.0], [4.54, 2.35, 45.03], [6.82, 7.64, 44.95], [6.18, 4.72, 43.87], [2.87, 4.71, 44.03], [8.47, 10.1, 44.06], [9.85, 10.04, 44.07], [2.2, 1.89, 43.07], [4.55, 7.15, 43.08], [3.88, 3.15, 42.97], [10.86, 8.48, 43.02], [5.57, 4.36, 42.71], [7.86, 9.75, 42.86], [6.2, 1.56, 41.92], [4.83, 1.53, 41.96], [3.87, 6.85, 41.92], [11.82, 6.84, 41.96], [3.2, 3.93, 41.04], [10.19, 9.23, 41.04], [8.52, 10.53, 40.9], [6.19, 5.23, 40.9], [2.2, 1.24, 40.76], [4.53, 6.54, 40.76], [3.86, 3.64, 39.87], [5.22, 3.64, 39.87], [10.85, 8.94, 39.87], [7.55, 8.93, 39.87], [4.52, 0.74, 38.98], [11.51, 6.04, 38.98], [6.19, 2.04, 38.84], [8.52, 7.34, 38.84], [3.2, 3.35, 38.7], [10.19, 8.64, 38.7], [3.87, 0.45, 37.81], [2.51, 0.44, 37.81], [6.2, 5.74, 37.81], [4.84, 5.74, 37.81], [5.53, 2.84, 36.92], [7.86, 8.14, 36.92], [10.85, 9.44, 36.78], [3.86, 4.14, 36.78], [4.53, 0.15, 36.64], [11.52, 5.45, 36.64], [6.19, 2.55, 35.75], [2.89, 2.55, 35.74], [8.52, 7.85, 35.75], [9.88, 7.84, 35.74], [6.85, 10.24, 34.85], [4.52, 4.95, 34.85], [3.86, 0.95, 34.72], [6.19, 6.25, 34.72], [5.53, 2.26, 34.58], [7.86, 7.55, 34.58], [10.86, 9.93, 33.69], [9.49, 9.96, 33.64], [3.86, 4.66, 33.67], [2.49, 4.65, 33.68], [3.26, 1.83, 32.91], [5.62, 7.03, 32.73], [8.49, 8.25, 32.64], [6.15, 3.1, 32.67], [6.87, 9.64, 32.54], [4.49, 4.38, 32.48], [3.83, 1.45, 31.75], [5.17, 1.54, 31.49], [6.23, 6.68, 31.51], [12.2, 6.77, 31.66], [9.15, 9.05, 30.8], [2.22, 3.76, 30.55], [10.85, 10.29, 30.67], [3.76, 5.36, 30.43], [3.04, 1.11, 30.7], [5.57, 6.45, 30.36], [8.56, 9.52, 29.65], [7.3, 9.21, 29.28], [6.26, 3.6, 29.62], [4.86, 3.78, 29.5], [4.13, 1.87, 29.08], [9.36, 10.46, 28.98], [2.22, 2.51, 28.46]], "largest_force_eV_per_A": 0.033}, "notes_on_the_results": {"warnings": ["Ca₅P₃O₁₂F's bare levels, and so the dipole, are those of its partly filled plane, and may be far from a real surface's. So may the line-up, where the crystals hardly bond.", "InBO₃'s bare levels, and so the dipole, are those of its partly filled plane, and may be far from a real surface's. So may the line-up, where the crystals hardly bond.", "The joined cell has rearranged, moving an atom of O in InBO₃ by 2.0 Å, and another search could end elsewhere.", "Alone, the slab of Ca₅P₃O₁₂F has rearranged, moving an atom of F by 1.3 Å. Its bare levels are that slab's, and the work is measured against it.", "Alone, the slab of InBO₃ has rearranged, moving an atom of O by 2.1 Å, much as in the joined cell. Its bare levels are that slab's, and the work is measured against it."]}, "run_times": ["structure search with the learned potential PET-MAD and D3 (348 atoms): 2,134 s on 16 vCPUs (AMD EPYC).", "r²SCAN+rVV10 potentials and edges of a bulk crystal in our DFT code, 2 runs (10 to 42 atoms): 7 to 20 s each on 16 vCPUs (AMD EPYC, Intel Xeon).", "HSE06 band edges of a bulk crystal in our DFT code (42 atoms): 17 s on 60 vCPUs (AMD EPYC).", "HSE06 band edges of a bulk crystal in our DFT code (10 atoms): 9 s on 16 vCPUs (Intel Xeon).", "r²SCAN+rVV10 relaxation of a slab in our DFT code, 3 runs (168 to 348 atoms): 112 to 1,176 s each on 16 vCPUs (AMD EPYC, Intel Xeon).", "r²SCAN+rVV10 single point of a slab in our DFT code (348 atoms): 310 s on 60 vCPUs (Intel Xeon).", "r²SCAN+rVV10 single point of a slab in our DFT code, 2 runs (168 to 180 atoms): 115 to 124 s each on 16 vCPUs (AMD EPYC, Intel Xeon)."]}